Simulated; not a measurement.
{"property": "nucleation of a metal on a surface: a small cluster, flat against heaped", "metal": "Al", "atoms": 6, "substrate": "bare β-Si₃N₄(0001)", "series": ["Al clusters on bare β-Si₃N₄(0001), by the number of atoms", "Clusters of 6 atoms on bare β-Si₃N₄(0001), by the metal", "Clusters of 6 Al atoms, by the substrate"], "slab": "The slab was cut from the bulk crystal, with five atomic planes. Its lowest layers are held at the bulk's places, and their cut bonds are capped with H. Its top was annealed with the learned potential PET-MAD-S 1.6, and r²SCAN+rVV10 then chose among several forms. Its cell has 123 atoms. This is the cleaved face, whose threefold Si and twofold N atoms have states in the gap. The crystal's own narrow channels run straight through the slab, to its held back. So a structure in which the slab's atoms have moved far can count some of that gain as binding.", "method": "Plane-wave PAW DFT, with a dipole correction, a 2×2 k-mesh and 0.03 eV of Gaussian smearing, from which the energies are extrapolated to none. r²SCAN+rVV10 (cutoff 510 eV) chose the structures. PBEsol (510 eV) and rev-vdW-DF2 (510 eV) relaxed those again wherever they give a value, with no wider search. All are on r²SCAN+rVV10's lattice. HSE06+D3(BJ) (510 eV) gives single points on r²SCAN+rVV10's structures. In the DFT code each final energy had a search for lower electronic states with collinear spins, which doesn't try every magnetic order. There is no spin–orbit, zero-point or thermal term, and no vibrations were calculated. The free atom is in each method's lowest state, which needn't be the real atom's.", "search": "The learned potentials PET-MAD-S v1.6.0 and PET-OMat-S v1.0.0 (with D3) and a third one relaxed 590 random, grown and altered starts, and any that split or came within 4.3 Å of its periodic image was dropped. r²SCAN+rVV10 at 450 eV on a 1×1 k-mesh shifted off Γ began to relax 21 of their low structures, and went on with 2, of which 2 had the full settings. A potential also chose some of the relaxations' steps, but every structure here ends on DFT's own forces (at most 0.06 eV/Å, or 0.08 in the other relaxed methods).", "definitions": "A cluster is heaped if an atom sits on top of others, or stands over 1.2 Å above one and clearly further from the slab, so an upright one counts. Any other is called flat, and can be tilted, puckered or even three-dimensional. Either may be a saddle. One under which a bond of the slab has parted counts apart, as reacted. Reactions, alloying and defects weren't searched for. But for their difference, the energies are of the lower of flat and heaped, and a positive binding is a gain.", "known_errors": "This method missed our own marks against measurements. In r²SCAN+rVV10, dimers' binding on metals had a median error of 47% (0.09 eV; always guessing the measured median gives 34%), too strong in 6 of 14, with the right sign in 10 of 11 changes over 0.1 eV. Lone atoms' binding, nearly all on metals, had a median error of 26% (0.53 eV; always guessing the measured median gives 15%), too strong in 21 of 26, with the right sign in 48 of 62 changes over 0.1 eV. Whether the flat cluster of six is the lower gave the observed wetting in 50 of 59 pairs, and wrongly said 'wets' in 9 and 'does not wet' in 0, while guessing that metals alone are wetted gets 50. No nitride, silica or passivated face was among these. A search of twice the effort from another seed, on 25 random pairs of this sort, ended over 0.1 eV lower for 8 of 129 structures and as much higher for 1 (by at most 1.2 eV, or 11% of that one's binding against free atoms). It found 6 forms that the first hadn't, and missed 3. With a denser mesh (and a metal one layer thicker) or a wider sheet, the binding per atom of 12 clusters of four against free atoms moved by at most 0.09 eV (2%). Heaped less flat moved by at most 0.11 eV (10% of its mean size), but for one case whose new search missed the lowest heap, by 2.0 eV.", "doubts": ["Some of these results are doubtful; see the notes after them."], "note": "Its flat form's atoms differ in height by 0.8 Å, so that form isn't a level layer.", "energies_eV": {"heaped less flat, for the whole cluster (positive if flat is lower)": {"r²SCAN+rVV10": 0.68, "PBEsol": 0.68, "rev-vdW-DF2": 0.63, "HSE06+D3(BJ)": 0.71}, "binding per atom, against lone adatoms": {"r²SCAN+rVV10": -0.66, "PBEsol": -0.32, "rev-vdW-DF2": -0.24, "HSE06+D3(BJ)": -0.5}, "binding of the last atom, against a lone adatom": {"r²SCAN+rVV10": -0.58, "PBEsol": -0.03, "rev-vdW-DF2": -0.09}, "energy per atom over the bulk metal": {"r²SCAN+rVV10": -0.78, "PBEsol": -0.74, "rev-vdW-DF2": -0.9}, "binding per atom, against free atoms": {"r²SCAN+rVV10": 4.52, "PBEsol": 4.55, "rev-vdW-DF2": 4.25, "HSE06+D3(BJ)": 4.6}, "binding against two clusters, of 4 and 2 atoms": {"r²SCAN+rVV10": 0.27, "HSE06+D3(BJ)": 0.59}, "binding against two clusters, of 3 and 3 atoms": {"r²SCAN+rVV10": -1.23, "PBEsol": -0.69, "rev-vdW-DF2": -0.89}}, "agreement_on_the_sign": {"heaped less flat, for the whole cluster (positive if flat is lower)": "all 4 methods agree", "binding per atom, against lone adatoms": "all 4 methods agree"}, "structures_in_r²SCAN+rVV10": {"surface_cell_ang": [[13.16, 0.0], [-6.58, 11.4]], "flat": {"shape": "planar", "raised_atoms": 0, "distances_between_neighbours_ang": [2.49, 2.55, 2.62, 2.74, 2.83, 3.3], "each_atom's_nearest_in_the_slab_ang": ["N 1.83", "N 2.11", "N 2.09, N 2.25", "N 1.89", "N 1.89, N 2.10", "N 2.08"], "heights_over_the_clean_slab's_highest_atom_but_H_ang": [1.0, 1.22, 0.67, 1.21, 0.6, 1.45], "largest_move_of_a_slab_atom_but_H_ang": 0.48, "bader_charge_e": 7.18, "atoms'_Hirshfeld_moments_muB": [0.0, 0.0, 0.0, 0.0, 0.0, 0.0], "moment_of_the_cell_muB": 0.0, "highest_filled_and_lowest_empty_level_on_the_mesh_from_the_vacuum_eV": [-4.48, -3.32], "binding_within_the_cluster_lifted_off_and_frozen_eV": 8.77, "binding_of_that_frozen_cluster_to_the_slab_eV": 18.35, "distance_to_its_periodic_image_ang": 5.7, "atoms_from_its_middle_ang": ["Al -1.74 -1.62 -0.03", "Al 2.66 -1.94 0.20", "Al 4.41 -0.07 -0.36", "Al -2.21 1.07 0.19", "Al -3.88 2.90 -0.42", "Al 0.76 -0.35 0.42"], "nearest_slab_atoms_ang": ["N -3.03 -1.80 -1.31", "N -5.51 2.39 -1.21", "N -1.27 1.76 -1.30", "N 1.19 -1.51 -1.25", "N 5.31 -1.69 -1.33", "N -3.33 3.28 -2.42", "N 3.54 1.79 -1.27", "Si 0.02 -2.85 -1.21", "Si -3.72 -0.20 -1.27", "Si 0.42 1.54 -1.18", "Si 6.56 1.01 -1.12", "Si 2.84 -4.10 -1.14", "N 3.36 -0.48 -2.67", "Si -5.10 3.11 -2.71", "Si 4.04 1.13 -2.77", "N 5.75 1.00 -2.75", "Si -2.23 1.88 -2.71", "N -3.15 5.72 -1.19", "Si 4.34 -1.93 -2.73", "Si -2.61 -2.73 -2.70", "N -0.87 -2.88 -2.73", "N 1.04 -4.28 -1.08", "Si -2.63 4.95 -2.57", "N -3.32 0.55 -2.81", "Si 1.62 -0.70 -2.71", "Si 6.93 -1.78 -1.57", "N 3.31 -3.30 -2.71", "N 7.72 -0.40 -1.08"]}, "heaped": {"shape": "three-dimensional", "raised_atoms": 1, "distances_between_neighbours_ang": [2.5, 2.52, 2.57, 2.66, 2.81, 2.92, 3.48], "each_atom's_nearest_in_the_slab_ang": ["N 1.87", "N 1.91", "N 1.90", "N 2.17, N 2.17", "N 1.88", "Si 2.89"], "heights_over_the_clean_slab's_highest_atom_but_H_ang": [1.04, 1.24, 1.29, 0.69, 0.74, 2.52], "largest_move_of_a_slab_atom_but_H_ang": 0.53, "atoms'_Hirshfeld_moments_muB": [0.0, 0.0, 0.0, 0.0, 0.0, 0.0], "moment_of_the_cell_muB": 0.0, "highest_filled_and_lowest_empty_level_on_the_mesh_from_the_vacuum_eV": [-4.51, -3.47], "binding_within_the_cluster_lifted_off_and_frozen_eV": 9.15, "binding_of_that_frozen_cluster_to_the_slab_eV": 17.28, "distance_to_its_periodic_image_ang": 5.6, "atoms_from_its_middle_ang": ["Al -1.24 -1.99 -0.21", "Al 2.08 -0.95 -0.02", "Al -1.87 0.85 0.04", "Al 4.62 -0.40 -0.56", "Al -3.73 2.53 -0.51", "Al 0.14 -0.04 1.27"], "nearest_slab_atoms_ang": ["N -2.60 -2.17 -1.49", "N -5.23 1.94 -1.47", "N -0.98 1.44 -1.53", "N 1.57 -2.01 -1.52", "N 5.56 -2.13 -1.48", "N 3.89 1.41 -1.53", "N -3.02 2.87 -2.72", "Si 0.38 -3.27 -1.42", "Si 6.85 0.57 -1.35", "Si -3.37 -0.61 -1.44", "N 3.66 -0.89 -2.90", "Si -4.77 2.67 -2.94", "Si 4.36 0.71 -3.02", "Si 0.68 1.09 -1.34", "Si 1.92 -1.14 -2.94", "N 6.07 0.53 -2.98", "Si -1.93 1.47 -2.93", "Si 4.65 -2.32 -2.92", "N -2.73 5.27 -1.46", "Si -2.25 -3.12 -2.89", "N -0.52 -3.35 -2.96", "N -3.01 0.14 -3.00", "N 1.20 0.44 -2.94", "Si 7.20 -2.21 -1.74", "Si -2.26 4.47 -2.86"]}}, "states_in_HSE06+D3(BJ)": {"flat": {"moment_of_the_cell_muB": 0.0, "highest_filled_and_lowest_empty_level_on_the_mesh_from_the_vacuum_eV": [-4.67, -3.1]}, "heaped": {"moment_of_the_cell_muB": 0.0, "highest_filled_and_lowest_empty_level_on_the_mesh_from_the_vacuum_eV": [-4.65, -3.2]}, "clean slab": {"band_edges_from_the_vacuum_on_a_3x3_mesh_through_Gamma_eV": [-6.75, -3.02]}, "D3's_part_of_heaped_less_flat_which_can_jump_with_coordination_eV": 0.12}, "lone_adatom": {"binding_against_the_free_atom_eV": {"r²SCAN+rVV10": 5.18, "PBEsol": 4.87, "rev-vdW-DF2": 4.49, "HSE06+D3(BJ)": 5.1}, "in_r²SCAN+rVV10": {"each_atom's_nearest_in_the_slab_ang": ["N 1.87, N 1.87, N 1.87"], "heights_over_the_clean_slab's_highest_atom_but_H_ang": [-0.25], "largest_move_of_a_slab_atom_but_H_ang": 0.54, "bader_charge_e": 2.46, "atoms'_Hirshfeld_moments_muB": [0.1], "moment_of_the_cell_muB": 3.0, "highest_filled_and_lowest_empty_level_on_the_mesh_from_the_vacuum_eV": [-5.35, -3.2]}}, "free_atom's_unpaired_electrons": {"r²SCAN+rVV10": 1.0, "PBEsol": 1.0, "rev-vdW-DF2": 1.0, "HSE06+D3(BJ)": 1.0}, "bulk_metal_cohesive_energy_eV": {"r²SCAN+rVV10": 3.74, "PBEsol": 3.81, "rev-vdW-DF2": 3.35}, "clean_slab_in_r²SCAN+rVV10": {"band_edges_from_the_vacuum_on_a_3x3_mesh_through_Gamma_eV": [-6.19, -3.34]}, "other_runs": "Those of the lone adatom, the clean slab and the other references are in this pair's record of two atoms, and each smaller cluster's in its own.", "notes_on_the_results": {"doubts": ["The program questioned the state or energy of the lone adatom in r²SCAN+rVV10 (unconfirmed_state) and the lone adatom in HSE06+D3(BJ) (unconfirmed_state)."]}, "run_times": ["relaxations with a learned potential, and not DFT, 5 runs (129 atoms): 1 to 35 s each on one shared H100.", "search for a cluster's structures on the learned potential PET-MAD-S v1.6.0 (129 atoms): 2,426 s on 8 vCPUs (AMD EPYC).", "search for a cluster's structures on the learned potential PET-OMat-S v1.0.0 (129 atoms): 1,621 s on 8 vCPUs (AMD EPYC).", "r²SCAN+rVV10 points of a first look at a cluster, in the DFT code, 8 runs (129 atoms): 76 to 275 s each on 8 vCPUs (AMD EPYC, AMD EPYC 9755, Intel Xeon).", "r²SCAN+rVV10 points of a first look at a cluster (first steps chosen on PET-MAD-S v1.6.0, corrected to them), in the DFT code, 7 runs (129 atoms): 120 to 277 s each on 8 vCPUs (AMD EPYC, AMD EPYC 9755).", "r²SCAN+rVV10 points of a first look at a cluster (first steps chosen on PET-OMat-S v1.0.0, corrected to them), in the DFT code, 6 runs (129 atoms): 120 to 324 s each on 8 vCPUs (AMD EPYC, AMD EPYC 9755, Intel Xeon).", "r²SCAN+rVV10 points that relax a cluster, in the DFT code (129 atoms): 47 s on 8 vCPUs (AMD EPYC).", "r²SCAN+rVV10 points that relax a cluster (first steps chosen on PET-MAD-S v1.6.0, corrected to them), in the DFT code (129 atoms): 92 s on 8 vCPUs (Intel Xeon).", "r²SCAN+rVV10 points that relax a cluster, with the search for lower states, in the DFT code (129 atoms): 382 s on 16 vCPUs (AMD EPYC).", "r²SCAN+rVV10 points that relax a cluster, with the search for lower states (first steps chosen on PET-MAD-S v1.6.0, corrected to them), in the DFT code (129 atoms): 318 s on 16 vCPUs (Intel Xeon 6975P-C).", "PBEsol points that relax a cluster, with the search for lower states, in the DFT code (129 atoms): 213 s on 16 vCPUs (Intel Xeon 6975P-C).", "rev-vdW-DF2 points that relax a cluster, with the search for lower states, in the DFT code (129 atoms): 274 s on 16 vCPUs (Intel Xeon 6975P-C).", "HSE06+D3(BJ) single point of a cluster on its slab, with the search for lower states, in the DFT code, 2 runs (129 atoms): 44 to 47 s each on one H100.", "r²SCAN+rVV10 single points of a cluster lifted off its slab, with the search for lower states, in the DFT code, 2 runs (6 atoms): 149 to 262 s each on 8 vCPUs (AMD EPYC 9755).", "PBEsol points that relax a cluster, with the search for lower states (first steps chosen on PET-MAD-S v1.6.0, corrected to them), in the DFT code (129 atoms): 191 s on 16 vCPUs (Intel Xeon 6975P-C).", "rev-vdW-DF2 points that relax a cluster, with the search for lower states (first steps chosen on PET-MAD-S v1.6.0, corrected to them), in the DFT code (129 atoms): 251 s on 16 vCPUs (AMD EPYC 9755)."]}